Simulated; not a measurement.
{"formula": "Ba3AgPdO6", "space_group": "R-3c", "property": "magnetocrystalline anisotropy and orbital moments", "method": {"name": "r²SCAN with spin–orbit coupling, by second variation with a local stand-in for r²SCAN's exchange–correlation kernel in the spins' response", "program": "dft", "known_error": "On 20 ferromagnetic metals in our tests, given their measured structures and orders, it had the measured easy direction for 15 and the anisotropy constant within a factor of two for 10, but another order can reverse its sign."}, "notes": ["These values belong to the calculated collinear order, which may well not be the real one, and another order would have others.", "The finest k-mesh has 864 points, with 192 empty bands and a smearing of 0.1 eV.", "The remaining notes are on the crystal's structure and ground state.", "Without a U, r²SCAN can turn an insulating oxide or halide with moments into a metal.", "r²SCAN can give a metal moments that are too large, or that the real one lacks, and can choose the wrong order."], "caution": "The crystal's structure or ground state is in some doubt; see the notes after the results.", "values": {"anisotropy_constant_MJ_per_m3": null}, "structure": {"cell": {"a": 10.071, "c": 12.023}, "sites": [["Ag", "6a", 0, 0, 0.25], ["Ba", "18e", 0.3585, 0, 0.25], ["Pd", "6b", 0, 0, 0], ["O", "36f", 0.0156, 0.1673, 0.3984]], "relaxed_in": "r²SCAN", "starting_structure": "a guess, made by putting other elements into another crystal's structure, and relaxing or resizing it with learned potentials"}, "ground_state": {"method": "r²SCAN", "program": "dft", "energy_above_hull_meV_per_atom": 13, "magnetic_order": "ferromagnetic", "kind_of_order_is_decided_in_this_method": false}, "notes_on_the_results": {"notes": ["None of the figures below is given as a value, since it is an oxide or a halide that comes out as a metal, which is often false and then spoils the anisotropy.", "Spin–orbit coupling is added to the collinear state by second variation. In r²SCAN the spin moments within atomic spheres are Ag 0.27, Pd 0.08, O 0.11 μB. The net spin moment gives μ₀M = 0.07 T.", "The easy axis comes out as c. Spins at right angles to it, along a, cost 0.50 meV per magnetic atom more, so K = 0.46 MJ/m³, to within about 0.07 from the k-points and their smearing.", "Orbital moments within atomic spheres, in second variation, with the spins along c and then along a, and positive where parallel to the atom's spin: Ag 0.051 and 0.063; Pd 0.001 and 0.003 μB.", "The remaining notes are on the crystal's structure and ground state.", "The magnetic order is undecided, since the lowest states are too close to rank with confidence.", "The Ag ions lie on a symmetry axis and, by a rough count from the net moment, may have their d level partly filled. Uniform strains that split it led to no clearly lower state, but no run started from a Jahn–Teller distortion that alternates from ion to ion. So r²SCAN could have missed a gap that needs such a distortion, or an order of the orbitals or charges.", "The ground state's Fermi level lies about 0.3 eV below a gap of about 1.5 eV, with 2 holes between them for every 22 atoms."]}, "run_times": {"this_property": ["r²SCAN single point with force-theorem magnetic anisotropy, 2 runs (22 atoms, 108 k-points, spin-polarised): 2.3 min and 2.5 min (864-point k-mesh for the non-self-consistent bands) on 16 vCPUs (AMD EPYC).", "pymatgen, Ewald sums of magnetic dipoles: 1 s on 4 vCPUs (Intel Xeon).", "Together these used 76 vCPU-minutes."]}}